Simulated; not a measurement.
{"film": "amorphous InGaZnO₄ of low density (5.24 g/cm³)", "defect": "an oxygen vacancy", "series": "Oxygen vacancies in amorphous InGaZnO₄ of low density (5.24 g/cm³), from site to site", "method": "Plane-wave PAW DFT in our DFT code, at the one k-point (¼, ¼, ¼) and at the film's own fixed lattice. r²SCAN found the structures, with the middle of a smooth cutoff at 330 eV in the searches and then at 540 eV. HSE06, DD-PBE0 and HISS are single points at those structures, at 510 eV. DD-PBE0 has 1/ε∞ = 0.307 of exact exchange, by the film's calculated ε∞, and HISS is a double range-separated hybrid. An even number of electrons was relaxed without spin, and then tested for a lower magnetic state in r²SCAN, but in the hybrids only at saddles with a narrow gap. \"HSE06, relaxed\" is no single point, but has each structure converged again in HSE06. At each charge DFT relaxed starting structures about the site, and for a full shell that stayed there a learned potential proposed more. The lowest form at the site was taken, which needn't be the lowest in the cell. Where hops were searched, it then settled, step by step, into any lower minimum that it reaches with its electrons kept, either over less than 0.2 eV or, if that minimum is no hop away, by a way no higher than its lowest hop. Values are for the settled form unless they say otherwise. A vacancy lies at that O site of the perfect film which is left over when all O are matched to those by the least movement, so it can move while trapped electrons stay on some of the same metals. An ionised one often settles at another site, and its main level then includes that move. Annealing, which wasn't done, would let an ionised one find lower sites and the glass close up further about it, and so raise its levels. A hop moves an O or H by over 1.5 Å to another site, or changes what an H is bonded to. It keeps any trapped electrons at every minimum and saddle on its way, and in r²SCAN has a barrier back of at least 0.15 eV. Its barrier is r²SCAN's highest saddle over the start, with no zero-point energy or correction for images. Where it has several, those within 0.1 eV of that one were tested too, and some lower ones, as where its prefactor is large. Its rate adds the waiting time over any of them that lengthens the wait by a quarter or more in some method. An untested one may still be the slowest. A rate is along that one way, and counts no time in any minimum but the start. A hop's end may fall further. A single hop may be undone, so these aren't the activation energies of diffusion. Climbing-image nudged elastic bands (NEBs) ran towards the likeliest neighbouring minima. A saddle was sought at each hump, and any that converged was relaxed down both sides, until saddles, or NEBs with no hump, joined the two ends, or a few rounds had run. The lowest hops found are given, with each sort of end in turn. Rates are from harmonic transition-state theory with quantum modes and no thermal expansion, times Skodje and Truhlar's tunnelling factor for a parabolic barrier. A prefactor is one saddle's rate divided by exp(−barrier/kT), so it includes the zero-point energy, which the barrier leaves out. Every method's rate has r²SCAN's prefactor, in which any other mode within 15 cm⁻¹ of zero counts as 15. The modes are the whole cell's, at the lower cutoff. Structures and charges are r²SCAN's. In, Ga and Zn count as bonded to O within 2.65, 2.35 and 2.5 Å, and to H within 2.45, 2.2 and 2.25. A bond to O is broken or made if it passes that by 0.15 Å on both sides. Coordinates are in Å from the O, the vacant site, the H or the middle of two H.", "film's_making": "The film is modelled by 8 cubic, periodic and stoichiometric cells of 168 atoms, with no surface and no hydrogen of their own. A learned potential cooled each from a melt, at 10 K/ps from 1,900 to 700 K, in a swollen box that it then released, which left it less dense, with wider voids. r²SCAN relaxed the cells to zero pressure, though a cube keeps a shear stress of about 1 GPa, and aged them: it put a vacancy (neutral, and +2) or a proton at each O, or a hydride beside each metal atom, relaxed, undid that and relaxed again, and kept any form that was over 0.04 eV lower with no O–O or metal–metal bond. A wider search can still find lower ones. A sputtered or ALD film isn't made so, and its structure may differ.", "known_errors": "At 34 sites r²SCAN's search was repeated with twice the effort and another seed. Of their 50 lowest barriers, 37 stayed within 0.05 eV. The rest moved by a median of 24%, and three several-fold, mostly as the defect began in another form. At the full cutoff and with opposite finite differences, 12 hops' r²SCAN prefactors moved by 0.08 of a decade (root mean square; 20%), but the harmonic approximation itself wasn't tested. Converged again in cells eight times as large, in r²SCAN at the lower cutoff, 61 barriers moved by 0.10 eV (root mean square; 12% of their mean), and most where the defect rearranges the film widely. Nine more had saddles whose filled level lay over r²SCAN's conduction edge or within 0.3 eV of it, and at least four of those ionised. Even with their electrons kept at the defect, the nine fell by 25% on average (17% in HSE06 at those structures), and two by over 75%. At the same structures, 31 r²SCAN barriers differed in VASP by 0.05 eV (root mean square; 6%). Against the RPA at the same structures, 36 barriers of defects with H were on average 12% lower in r²SCAN, and 7 to 8% in HSE06 and DD-PBE0, while HISS's scattered by 12%. For 24 of bare vacancies, the root mean square difference was 5% in HSE06 and DD-PBE0, 10% in r²SCAN and 14% in HISS. ", "lab_check": "We found no measured barrier or rate that is known to be this defect's, so these values are unchecked. Models of films' anneals and transistors' drift that were built on like calculations have missed their tests against measurements.", "cell": {"atoms": "In24 Ga24 Zn24 O96", "side_Å": 13.34, "film's_density_g/cm³": 5.24}, "site": "cell 8, site 141 (Ga2Zn), an O that was chosen at random, apart from its cell's others", "charges": [{"charge": "+2", "start": {"vacant_O_site_in_the_perfect_film,_which_isn't_the_chosen_one": {"its_metals_(and_how_many_O_each_has)": "Ga at 1.81 Å (4 O), Ga at 1.86 Å (4 O), In at 2.15 Å (6 O)", "Bader_charge_e": -1.32, "electron's_potential_energy_over_the_mean_at_O_eV": -0.06}}, "search": "18 relaxations at neighbouring places, 46 NEBs and 54 saddles", "hops": [{"hop": "the vacancy moves", "saddles_on_the_way": 2, "at_the_highest": "a rearrangement on the way", "film's_change": {"furthest_move": "O by 1.58 Å", "move_over_0.5_Å": "2 O", "bonds_broken": "1 In–O and 1 Ga–O", "bonds_made": "1 Ga–O and 1 Zn–O"}, "saddle": {"its_unstable_mode_moves_most": "O", "moving_O's_metals": "Ga at 1.82 Å (4 O), In at 2.19 Å (6 O)", "atoms_within_3.5_Å_of_the_moving_O_xyz": "O 0.00 0.00 0.00; Ga -0.17 -1.75 -0.48; In 1.15 1.77 -0.59; Zn -1.27 1.46 1.66; Ga -2.49 0.63 -0.97; O -0.16 2.67 0.71; In 1.28 -0.34 2.48; O -1.90 -2.23 -0.25; O 2.42 1.12 1.26; O -2.87 0.62 0.79; O 0.61 -2.20 -2.05; O -0.59 0.49 3.14; O 2.81 0.63 -1.48", "imaginary_wavenumber_cm⁻¹": 159}, "end": {"metals_about_the_emptied_site": "In3Ga"}, "end_over_the_start_eV": {"r²SCAN": 0.24, "HSE06": 0.22, "DD-PBE0": 0.25, "HISS": 0.3, "HSE06, relaxed": 0.21}, "barrier_eV": {"r²SCAN": 0.75, "HSE06": 0.8, "DD-PBE0": 0.83, "HISS": 0.9, "HSE06, relaxed": 0.76}, "barrier's_range_across_methods": {"eV": 0.14, "percent_of_their_mean": 18}, "zero-point_change_eV": -0.03, "rates": {"100 °C": {"prefactor_THz": 10.0, "log10_of_the_rate_per_second": {"r²SCAN": 2.8, "HSE06": 2.2, "DD-PBE0": 1.8, "HISS": 0.9, "HSE06, relaxed": 2.7}, "range_in_decades": 1.9}, "250 °C": {"prefactor_THz": 9.6, "log10_of_the_rate_per_second": {"r²SCAN": 5.7, "HSE06": 5.3, "DD-PBE0": 5.0, "HISS": 4.3, "HSE06, relaxed": 5.6}, "range_in_decades": 1.4}, "400 °C": {"prefactor_THz": 9.3, "log10_of_the_rate_per_second": {"r²SCAN": 7.3, "HSE06": 7.0, "DD-PBE0": 6.8, "HISS": 6.2, "HSE06, relaxed": 7.3}, "range_in_decades": 1.1}}}, {"hop": "the vacancy moves", "saddles_on_the_way": 3, "at_the_highest": "a rearrangement on the way", "film's_change": {"furthest_move": "O by 1.96 Å", "move_over_0.5_Å": "5 O and 2 Zn", "bonds_broken": "3 In–O, 1 Ga–O and 1 Zn–O", "bonds_made": "2 In–O and 2 Ga–O"}, "saddle": {"its_unstable_mode_moves_most": "O", "moving_O's_metals": "Ga at 1.81 Å (4 O), Ga at 1.81 Å (4 O)", "atoms_within_3.5_Å_of_the_moving_O_xyz": "O 0.00 0.00 0.00; Ga 1.13 -1.28 0.59; Ga -1.49 1.01 0.17; O 2.16 -0.12 1.55; In 1.93 1.82 0.57; O -2.67 -0.07 -0.80; Ga -2.20 -1.80 -0.34; O -1.95 1.05 1.94; O 2.06 -1.95 -0.82; O -1.37 2.70 -0.57; O 1.47 2.86 -1.24; O 0.72 2.83 1.84; O 1.08 -2.98 1.42", "imaginary_wavenumber_cm⁻¹": 159}, "end": {"metals_about_the_emptied_site": "In2Zn"}, "end_over_the_start_eV": {"r²SCAN": -0.09, "HSE06": -0.17, "DD-PBE0": -0.21, "HISS": -0.28, "HSE06, relaxed": -0.16}, "barrier_eV": {"r²SCAN": 1.1, "HSE06": 1.14, "DD-PBE0": 1.15, "HISS": 1.18, "HSE06, relaxed": 1.14}, "barrier's_range_across_methods": {"eV": 0.08, "percent_of_their_mean": 7}, "zero-point_change_eV": 0.0, "other_saddles_that_slow_it": [{"over_r²SCAN's_highest_eV": {"r²SCAN": -0.09, "HSE06": -0.12, "DD-PBE0": -0.14, "HISS": -0.17}, "imaginary_wavenumber_cm⁻¹": 40, "zero-point_change_eV": 0.03, "prefactor_THz": {"100 °C": 0.31, "250 °C": 0.36, "400 °C": 0.38}}], "rates": {"100 °C": {"prefactor_THz": 2.3, "log10_of_the_rate_per_second": {"r²SCAN": -2.7, "HSE06": -3.1, "DD-PBE0": -3.3, "HISS": -3.6, "HSE06, relaxed": -3.1}, "range_in_decades": 1.0}, "250 °C": {"prefactor_THz": 2.4, "log10_of_the_rate_per_second": {"r²SCAN": 1.5, "HSE06": 1.2, "DD-PBE0": 1.2, "HISS": 0.9, "HSE06, relaxed": 1.2}, "range_in_decades": 0.6}, "400 °C": {"prefactor_THz": 2.5, "log10_of_the_rate_per_second": {"r²SCAN": 3.8, "HSE06": 3.6, "DD-PBE0": 3.6, "HISS": 3.4, "HSE06, relaxed": 3.6}, "range_in_decades": 0.4}}, "notes": ["Its rates count the other saddle given too, while the barrier and the prefactor beside them are those of r²SCAN's highest alone. A height over it is from single points at both saddles, as the search left them, with spin tested only at a narrow gap. Relaxed HSE06 takes HSE06's."]}, {"hop": "the vacancy moves", "saddles_on_the_way": 2, "film's_change": {"furthest_move": "O by 2.51 Å", "move_over_0.5_Å": "3 O, 1 Ga, 1 In and 2 Zn", "bonds_broken": "2 In–O and 2 Zn–O", "bonds_made": "1 In–O, 1 Ga–O and 3 Zn–O"}, "saddle": {"its_unstable_mode_moves_most": "O", "moving_O's_metals": "Ga at 1.75 Å (4 O), Zn at 1.91 Å (4 O)", "atoms_within_3.5_Å_of_the_moving_O_xyz": "O 0.00 0.00 0.00; Ga -0.31 0.96 -1.42; Zn 0.82 -0.76 1.54; Ga 2.30 1.20 -0.18; O 1.07 2.30 -1.04; O 2.63 -0.51 0.66; O -0.05 -2.56 1.44; Zn -2.00 -2.10 0.88; O -0.51 0.12 -3.02; O 0.15 0.02 3.14; O -1.60 -2.64 -0.95; Ga 0.03 -3.31 -0.30; O -1.36 2.56 -1.80", "imaginary_wavenumber_cm⁻¹": 154}, "end": {"metals_about_the_emptied_site": "GaZn2"}, "end_over_the_start_eV": {"r²SCAN": 0.65, "HSE06": 0.63, "DD-PBE0": 0.57, "HISS": 0.56, "HSE06, relaxed": 0.63}, "barrier_eV": {"r²SCAN": 1.17, "HSE06": 1.19, "DD-PBE0": 1.17, "HISS": 1.2, "HSE06, relaxed": 1.19}, "barrier's_range_across_methods": {"eV": 0.03, "percent_of_their_mean": 3}, "zero-point_change_eV": 0.02, "rates": {"100 °C": {"prefactor_THz": 0.63, "log10_of_the_rate_per_second": {"r²SCAN": -4.0, "HSE06": -4.3, "DD-PBE0": -4.0, "HISS": -4.4, "HSE06, relaxed": -4.3}, "range_in_decades": 0.4}, "250 °C": {"prefactor_THz": 0.7, "log10_of_the_rate_per_second": {"r²SCAN": 0.6, "HSE06": 0.4, "DD-PBE0": 0.6, "HISS": 0.3, "HSE06, relaxed": 0.4}, "range_in_decades": 0.3}, "400 °C": {"prefactor_THz": 0.73, "log10_of_the_rate_per_second": {"r²SCAN": 3.1, "HSE06": 3.0, "DD-PBE0": 3.1, "HISS": 2.9, "HSE06, relaxed": 2.9}, "range_in_decades": 0.2}}}]}, {"charge": "0", "start": {"vacant_O_site_in_the_perfect_film": {"its_metals_(and_how_many_O_each_has)": "Ga at 1.81 Å (4 O), Ga at 1.84 Å (4 O), Zn at 2.01 Å (4 O)", "Bader_charge_e": -1.33, "electron's_potential_energy_over_the_mean_at_O_eV": -0.12}, "trapped_electrons": {"of_the_highest_filled_level": "Ga with 3 O has 19% (and gains 0.66 e), Ga with 3 O has 16% (and gains 0.57 e)", "closest_of_those_metals": "Ga–Ga at 2.57 Å, against 3.24 in the perfect film"}}, "search": "12 relaxations at neighbouring places, 15 NEBs and 16 saddles", "ionising": "It can give electrons to the conduction band. In r²SCAN the lowest such way found has its top 0.98 eV over the start. That is only an upper bound, and has no rate, since the band lies well over its true edge at this k-point. That way is lower than any hop that was found at this charge, so in r²SCAN it would probably ionise first.", "hops": [{"hop": "the vacancy moves", "saddles_on_the_way": 2, "film's_change": {"furthest_move": "O by 2.57 Å", "move_over_0.5_Å": "4 O and 1 Ga", "bonds_broken": "3 In–O and 1 Zn–O", "bonds_made": "2 In–O, 1 Ga–O and 1 Zn–O"}, "saddle": {"its_unstable_mode_moves_most": "O", "moving_O's_metals": "Ga at 1.85 Å (3 O), In at 2.11 Å (5 O), Ga at 2.20 Å (4 O)", "atoms_within_3.5_Å_of_the_moving_O_xyz": "O 0.00 0.00 0.00; Ga 0.14 0.94 1.59; In 0.82 -1.94 0.05; Ga -2.18 0.14 0.31; O 0.10 2.72 0.92; O -2.50 -0.72 -1.31; O 0.52 -1.94 -2.13; O 0.85 -1.78 2.19; O 1.87 0.98 2.19; In 2.74 1.16 -0.85; O -2.60 1.87 -0.37; Zn -0.77 -1.40 3.08", "imaginary_wavenumber_cm⁻¹": 254}, "end": {"trapped_electrons": {"of_the_highest_filled_level": "In with 4 O has 16% (and gains 0.53 e), Ga with 3 O has 16% (and gains 0.58 e)", "closest_of_those_metals": "In–Ga at 2.66 Å, against 3.26 in the perfect film"}, "metals_about_the_emptied_site": "In2Ga"}, "end_over_the_start_eV": {"r²SCAN": -0.46, "HSE06": -0.48, "DD-PBE0": -0.47, "HISS": -0.43, "HSE06, relaxed": -0.5}, "barrier_eV": {"r²SCAN": 2.15, "HSE06": 2.38, "DD-PBE0": 2.58, "HISS": 2.89, "HSE06, relaxed": 2.36}, "barrier's_range_across_methods": {"eV": 0.74, "percent_of_their_mean": 30}, "zero-point_change_eV": -0.07, "rates": {"100 °C": {"prefactor_THz": 170.0, "log10_of_the_rate_per_second": {"HSE06": -17.9, "DD-PBE0": -20.6, "HISS": -24.8, "HSE06, relaxed": -17.7}, "range_in_decades": 7.1}, "250 °C": {"prefactor_THz": 130.0, "log10_of_the_rate_per_second": {"HSE06": -8.8, "DD-PBE0": -10.8, "HISS": -13.7, "HSE06, relaxed": -8.7}, "range_in_decades": 5.1}, "400 °C": {"prefactor_THz": 110.0, "log10_of_the_rate_per_second": {"HSE06": -3.8, "DD-PBE0": -5.3, "HISS": -7.6, "HSE06, relaxed": -3.6}, "range_in_decades": 3.9}}, "notes": ["At the saddle, in r²SCAN, the highest filled level lies over the conduction edge or within 0.3 eV of it, so in a larger cell the band may take its electrons."]}]}], "note_on_the_runs": "A run of rough relaxations has up to four, with the time of all and the steps of the longest.", "run_times": ["rough r²SCAN relaxations of a search, in our DFT code, 9 runs (167 atoms): 242 to 463 s each on 8 vCPUs (AMD EPYC).", "rough r²SCAN bands, with their saddles and descents, in our DFT code, 61 runs (167 atoms): 94 to 1,657 s each on 8 vCPUs (AMD EPYC, Intel Xeon).", "r²SCAN saddle search and single point, in our DFT code, 5 runs (167 atoms): 301 to 557 s each on 8 vCPUs (AMD EPYC).", "single points in HSE06, DD-PBE0, HISS, with the search for lower states, in our DFT code, 8 runs (167 atoms): 39 to 143 s each on one H200.", "HSE06 saddle search and single point, in our DFT code, 4 runs (167 atoms): 32 to 68 s each on one H200.", "r²SCAN relaxation and single point, in our DFT code, 4 runs (167 atoms): 220 to 309 s each on 8 vCPUs (AMD EPYC).", "HSE06 relaxation and single point, in our DFT code, 4 runs (167 atoms): 25 to 28 s each on one H200.", "the whole cell's rough r²SCAN force constants, by finite differences, in our DFT code, 5 runs (167 atoms): 163 to 204 s each on one H200.", "the whole cell's rough r²SCAN force constants, by finite differences, in our DFT code, 2 runs (167 atoms): 180 to 212 s each on one H100.", "single points in r²SCAN, HSE06, DD-PBE0, HISS, with the search for lower states, in our DFT code, 2 runs (167 atoms): 42 to 45 s each on one H100."]}